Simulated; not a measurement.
{"property": "local vibrational modes of a defect", "host": "Hf₀.₅Zr₀.₅O₂ in hafnia's polar orthorhombic form, with Hf and Zr in alternate (001) planes", "formula": "HfZrO4", "defect": "N on a site of O paired with Y on a site of Zr", "symbol": "N_O–Y_Zr", "charge": "0", "space_group_of_the_host": "Pc", "series": ["Local modes of N on a site of O paired with another defect, in Hf₀.₅Zr₀.₅O₂ in hafnia's polar orthorhombic form, with Hf and Zr in alternate (001) planes", "Local modes of N_O–Y_Zr in Hf₀.₅Zr₀.₅O₂ in hafnia's polar orthorhombic form, with Hf and Zr in alternate (001) planes, by charge", "Local modes of N_O–Y_Zr(0) across hosts"], "method": "Every value is calculated by DFT, and not measured, in the plane-wave PAW program VASP 6.6.1, and is in the meta-GGA r²SCAN unless it's under another method's name. The cell has 96 sites, on the lattice of r²SCAN in our DFT code, with one mean-value k-point, a cutoff of 500 eV and the PAW files Hf_sv_GW, N_GW_new, O_GW_new, Y_sv and Zr_sv_GW. Each run began with a rough one in PBEsol. The form and spin that it starts from were the lowest at this charge in HSE06, in a search of many sites, shapes and spins in our DFT code, on an earlier build, in which this charge is stable for some Fermi levels. That leaves out states whose carrier spreads into the host's bands. Such a search misses a lower form in about 4% of cases. r²SCAN relaxed that start, and moved the light atom (N#1) by ±0.02 Å along three axes. The other force constants began as the perfect supercell's in r²SCAN, with guessed springs for new bonds. Those that a local mode needs were then calculated, by further moves along it, until at least 95% of it lay along calculated moves. That analysis is by our own code. To compare methods, the screened hybrid HSE06 and the GGAs PBEsol and RPBE were each set to relax the defect in that cell, and to move it there along the highest of those modes, up to three (only the highest of a degenerate set), allowing for a small change in their shape. All keep that one lattice. Each method's own would change its values. There is no dispersion term, spin–orbit coupling, temperature or zero-point expansion of the lattice.", "lab_check": "For modes of heavier atoms, r²SCAN passed a check against 45 measured lines in semiconductors, with none in an oxide. It found no mode for one. Its harmonic values of the rest were 2.0% off on average and 9% at worst, and its changes between defects in one host were 8% off, with the right sign in 269 of the 270 that were over 3%. HSE06 was about 2% off, and PBEsol and RPBE 3 to 4% too low. Over both H and heavier atoms, 45 isotope shifts were 4.6% off. Most of the measured lines were read in abstracts, reviews and tables, and no mode in a gap of the host's bands was among them.", "known_error": "In 95 defects in oxides, nitrides and other crystals with wide gaps, a cell of about twice this size changed local modes by 0.5% on average and 2.6% at most, but for one that relaxed otherwise. A 2×2×2 k-mesh changed those of about 120 defects by 0.2% on average and 3% at most. Harder PAW files at 950 eV changed 115 defects' modes by 0.5% on average and 7% at most. Moving every atom changed three defects' by at most 0.2%. A mode near a band's edge can count as local in one cell and not in another, and one can be missed if it's weakly localised, above all in a gap, or if it lies mostly on a displaced neighbour. Under 1,000 cm⁻¹ HSE06's values, which come from its forces, are now and then rough. ", "definitions": "A local mode here lies outside the perfect crystal's phonon bands (over 1% above their top, or in a gap and 2.5% clear of them), and has at least 30% of its kinetic energy on the light atoms and their neighbours. The defect's other atoms may have modes of their own, which are given apart, and only where they were calculated and lie over 2% above the bands. The point group is that of the atoms within about 3 Å of the defect, to 0.05 Å. Modes that it makes degenerate are given as one, at their mean, since the cell's shape and its k-points can split them, and can lower the point group too. Wavenumbers are harmonic unless they're called anharmonic, and are for each element's commonest isotope. Whether a mode shows in infrared absorption or Raman scattering isn't calculated. A light atom's force constants and own wavenumbers are with every other atom held, along its three principal axes, and aren't lines of a spectrum. Its quartiles are those of the wavenumbers among which its kinetic energy along that axis is shared once all atoms move. Inside the host's bands these are rough, since they rest mostly on the perfect crystal's force constants, and are no sharp lines. A small v is a vacancy.", "notes": ["In the search this charge was stable over less than 0.15 eV of Fermi levels in HSE06, so it may not occur in equilibrium."], "structure_in_r²SCAN": {"shape": "One N lies 0.50 Å from a 3-fold site of O, with 1 O at 1.55 Å, 2 Hf at 2.13 to 2.14 Å, 1 Y at 2.42 Å and 1 Zr at 2.86 Å. One Y lies on a 7-fold site of Zr, with 7 O at 2.16 to 3.01 Å and 1 N at 2.42 Å. Those two atoms are 2.42 Å apart. Of the host's other atoms, these have drawn apart: Hf–O from 2.14 to 2.91 Å.", "point_group": "C1", "atoms_Å": {"N#1": "0.000 0.000 0.000", "O#2": "-1.500 -0.372 -0.035", "Hf#3": "1.333 -1.512 0.691", "Hf#4": "-1.290 1.510 0.790", "Y#5": "1.009 1.223 -1.825", "Zr#6": "-1.526 -1.454 -1.929"}, "largest_force_left_eV/Å": 0.009}, "electrons_in_r²SCAN": {"net_spin_μB": 0, "least_gap_within_one_spin_at_the_k_point_eV": 3.56, "energies_of_other_net_spins_above_it_unrelaxed_eV": {"2 μB": 3.1}}, "top_of_the_host's_phonon_bands_in_r²SCAN": "784 cm⁻¹, from the force constants of a perfect cell of 144 sites. Those lack the long-range field of the longest longitudinal optical waves, which may lie higher, or in a gap. Without that field a gap among the optical bands can also close, and a mode in it then isn't listed.", "local_modes": [{"r²SCAN_wavenumber_cm⁻¹": 810, "degeneracy": 1, "lies": "3% above the host's phonon bands, but so near them that the longest longitudinal optical waves, which the cell lacks, may reach it", "shares_of_its_kinetic_energy": {"N#1": 0.58, "O#2": 0.26}, "moves_for_a_longest_of_1": {"N#1": "0.92 -0.38 0.00", "O#2": "-0.50 -0.34 -0.15"}, "changes_of_bonds_with_those_moves": {"N#1–O#2": 1.37, "N#1–Hf#3": -0.87, "N#1–Hf#4": 0.85, "N#1–Y#5": -0.2, "N#1–Zr#6": 0.29}, "isotopes_in_r²SCAN": [{"change": "¹⁵N in place of ¹⁴N at N#1", "wavenumber_cm⁻¹": 795, "shift_cm⁻¹": -14.8}, {"change": "¹⁸O in place of ¹⁶O at O#2", "wavenumber_cm⁻¹": 799, "shift_cm⁻¹": -10.6}], "by_method_cm⁻¹": {"r²SCAN": 810, "HSE06": 868, "PBEsol": 820, "RPBE": 793}, "methods'_range_as_%_of_their_mean": 9.2}], "light_atoms_in_r²SCAN": [{"atom": "N#1", "neighbours_Å": {"O#2": 1.546, "Hf#3": 2.131, "Hf#4": 2.137, "Y#5": 2.417, "Zr#6": 2.858}, "principal_axes": [{"axis": "-0.83 0.55 -0.01", "force_constant_eV/Å²": 25.7, "own_wavenumber_cm⁻¹": 706, "quartiles_cm⁻¹": [600, 810, 810]}, {"axis": "0.54 0.81 -0.25", "force_constant_eV/Å²": 13.8, "own_wavenumber_cm⁻¹": 517, "quartiles_cm⁻¹": [290, 550, 630]}, {"axis": "0.13 0.21 0.97", "force_constant_eV/Å²": 8.95, "own_wavenumber_cm⁻¹": 417, "quartiles_cm⁻¹": [340, 420, 480]}]}], "bonds_by_method_Å": {"N#1–O#2": {"r²SCAN": 1.546, "HSE06": 1.508, "PBEsol": 1.519, "RPBE": 1.554}}, "host_crystal": {"primitive_cell_Å": ["0.0000 5.0511 0.0000", "-0.0077 0.0000 5.0781", "5.2654 0.0000 -0.0080"], "supercell_matrices": {"96 sites": [[0, 0, 2], [1, 2, 0], [-2, 0, 1]]}}, "run_times": ["r²SCAN relaxation, force constants and local modes, in VASP, in the small cell (96 atoms): 3,733 s on 16 vCPUs (Intel Xeon).", "HSE06 relaxation and displacements, in VASP, in the small cell (96 atoms): 4,345 s on 32 vCPUs (Intel Xeon).", "PBEsol relaxation and displacements, in VASP, in the small cell (96 atoms): 939 s on 16 vCPUs (Intel Xeon).", "RPBE relaxation and displacements, in VASP, in the small cell (96 atoms): 934 s on 16 vCPUs (AMD EPYC).", "r²SCAN single point at another spin, in VASP, in the small cell (96 atoms): 606 s on 16 vCPUs (AMD EPYC)."]}